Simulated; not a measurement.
{"series": "Thermal ALD from MoCl4 and N2H4", "what_changes": "the film or its face", "about": "These values are gathered from the members' own records, and the series may have further members that aren't given here. A pair of members is compared in the methods that have both. The methods disagree on it if two put it in opposite orders, each by more than any stated margin, and it's otherwise too close to tell if one is within that margin. Signs are counted likewise. A percentage is null where the mean size is within the margin. Agreement between methods doesn't show that they're right.", "quantities": [{"quantity": "the lowest temperature at which the film grows, limited or not, in K", "methods_and_checks": ["Our own mean-field simulations of thermal ALD on one face of the film, every 25 °C from 50 to 650 °C, with rate constants from plane-wave DFT: rev-vdW-DF2's structures and vibrations, and each functional's single points. Doses are 10 Pa of the precursor for 2 s and 100 Pa of each co-reactant for 10 s. optB88-vdW is close kin to rev-vdW-DF2, and RPBE has no dispersion, which can give a molecule a false barrier to landing. The model has only the film's own surface and buries free carbon only where a quantity says so, so it can miss the decomposition that ends a real window. It assumes that by-products never return, so that an uphill cycle can run, that a dose of Si or B limits itself, and that just one layer of a compound film can react in a cycle, and mixes freely. It also assumes that H and a co-reactant's own species don't crowd the precursor's, though in DFT's layers they do. Many windows rest on that, so a note gives rev-vdW-DF2's value with shared crowding where it differs. Each cycle has its own list of steps, whose choice can change a carbon-bearing precursor's growth hundreds of times, and decide whether there is any. A full layer can jam, since a step's products need their whole size in it, which can give a false lack of growth. Growth can be very sensitive to those sizes: making one residue 7% smaller cut one cycle's a hundredfold, and giving fragments that differ only in H their own sizes, in place of one, moved some onsets by over 200 K, in several functionals alike. Growth counts as the film's where it's near its composition, the precursor doesn't go on depositing with its residues, and no one foreign solid stays favoured, with over one atom a nm² of its foreign elements on the face, through all the doses (in unlimited growth, the precursor's) of the last cycle, or of most of the last ones where they swing. One usually is after some dose, so a real film may be impure. Growth doesn't count as self-limited where a longer dose of the precursor, or of a co-reactant with Al or Zn, was found to raise the deposit steeply, to several layers. All four functionals put every checked deposition from a halide, a carbonyl or RuO4 too far uphill, by about half of its enthalpy's mean size, so a lack of growth, or etching, may be false even where they agree. This model missed our pass mark against published processes (70% of each outcome right, and temperatures within 50 K, better than guessing their median and 75% in order). So did an earlier version, whose cases guided its changes. It ran at its own doses, on flat faces, and is fitted to no case, but wasn't built blind to any. Growth counted, self-limited or not, at any temperature that the paper tried, unless one foreign solid stayed favoured. The figures are rev-vdW-DF2's. Its new cases are too few for a pass. Of 6 processes that grew the metal, it grew it in 3, but all of those are just old cases with one more dose. In 6 that grew an oxide or a nitride, it grew no metal, but nothing else either. For 7 precursors, its temperatures of decomposition were a mean 219 K from the published ones (42% of the absolute temperature; +162 K with its sign), or 120 K (23%; +40 K) if their carbon can become graphite, against 85 K for guessing their median. Many of the published ones are only upper bounds, and one is disputed. On the old cases, which are no test of the changes, it grew the metal in 19 of the 24 that did (RPBE in 4, and rev-vdW-DF2 in 2 if every adsorbate crowds every other), and wrongly in 3 of the 11 that didn't. It was off by 78 K (16%; +58 K) in 18 lowest reported temperatures of growth, against 47 K for guessing, and by 267 K (50%; +255 K) in 8 of decomposition, or 126 K (24%; +37 K) with graphite, against 86 K. Temperatures outside 50 to 650 °C count as those ends, and without graphite 9 of the 15 precursors didn't decompose below 650 °C. Most of the processes that grew the metal burn the ligands of Ru, Rh or Ir, and none confirms the model's growth from a chloride, or of a silicide or an aluminide. The model also missed our pass mark on published processes for Co, Cu, Ni, Pt, W and four nitrides, with no silicide or aluminide among them. They were listed beforehand, but the model was then changed after runs on closely related cycles, and a few weren't calculated. In rev-vdW-DF2 it grew the metal in 13 of 15 that did (7 if every adsorbate crowds every other, and 4 in RPBE), though two of those were only a Cu precursor's own decomposition. The count stayed at 13 until more of nitrogen's steps were added, which made it 14, but that came after these results had been seen, so the gain is no test. It grew the metal in just 2 of 12 more that had been set aside as poorer tests. It grew a conducting nitride in 2 of 10 that did, and only from 450 °C. Of 28 that gave an oxide, another nitride or nothing, it wrongly grew the conductor in 11 (4 with that crowding), and nothing in 14. With O₂ or O₃ as the only co-reactant, all 12 processes of Co, Cu, Ni and W really gave oxides, but it gave the metal in 7. It was off by a mean 122 K (23% of the absolute temperature; +89 K with its sign) in 11 lowest reported temperatures of growth, most of all on the nitrides, against 79 K for guessing their median. In 11 temperatures of decomposition, many only bounds and none on Cu or Ni, it was off by 264 K (51%; +264 K), or 135 K (26%; +84 K) with graphite, against 66 K. Those figures count as 650 °C the 2 that didn't grow below that, and the 7 that didn't decompose (1 with graphite)."], "members": [{"member": "Mo(110)", "note": "None up to 923 K in r²SCAN+rVV10, optB88-vdW and RPBE. With shared crowding, none. At 525 °C rev-vdW-DF2 favours solid MoCl2 after MoCl4, by 0.05 eV an atom; and MoN after N2H4, by 0.21 eV an atom. The model keeps such atoms on top, for another dose to remove, so a real film may be less pure, or that solid. Up to 400 °C the film is etched as MoCl3 in only some functionals (375 to 400 °C in RPBE), so that may be their error. At 375 °C that gas's vapour pressure is about 1e-4 Pa in rev-vdW-DF2, 1e-5 Pa in r²SCAN+rVV10, 1e-5 Pa in optB88-vdW and 1e8 Pa in RPBE. Near or below the simulated amounts of NH* and N*, DFT's layers rebuild the face or react, so their saturation is unsure, and a real face may go on reacting.", "rev-vdW-DF2": 798.0}, {"member": "Mo(111)", "note": "At 350 °C rev-vdW-DF2 favours solid MoCl2 after MoCl4, by 0.15 eV an atom; and MoN after N2H4, by 0.20 eV an atom. The model keeps such atoms on top, for another dose to remove, so a real film may be less pure, or that solid. Up to 400 °C the film is etched as MoCl3 in only some functionals (375 to 400 °C in RPBE), so that may be their error. At 375 °C that gas's vapour pressure is about 1e-4 Pa in rev-vdW-DF2, 1e-5 Pa in r²SCAN+rVV10, 1e-5 Pa in optB88-vdW and 1e8 Pa in RPBE. Near or below the simulated amounts of N*, DFT's layers rebuild the face or react, so their saturation is unsure, and a real face may go on reacting.", "rev-vdW-DF2": 573.0, "r²SCAN+rVV10": 623.0, "optB88-vdW": 623.0, "RPBE": 498.0}, {"member": "Mo(321)", "note": "None up to 923 K in rev-vdW-DF2, r²SCAN+rVV10, optB88-vdW and RPBE. In the model all sites are alike, and each fragment and top has the best place that was found, so on this face every site can act as the step's edge, and the terraces have no paths of their own. Up to 400 °C the film is etched as MoCl3 in only some functionals (325 to 400 °C in RPBE), so that may be their error. At 325 °C that gas's vapour pressure is about 1e-6 Pa in rev-vdW-DF2, 1e-6 Pa in r²SCAN+rVV10, 1e-7 Pa in optB88-vdW and 1e7 Pa in RPBE. Near or below the simulated amounts of N*, DFT's layers rebuild the face or react, so their saturation is unsure, and a real face may go on reacting."}, {"member": "β-Mo₂N(001)", "note": "None up to 923 K in rev-vdW-DF2, r²SCAN+rVV10, optB88-vdW and RPBE. On a nitride the model has only some of the states through which a real cycle may run, and the metal has to lose its halogens and organic ligands before it joins the film. That can decide the outcome, so a lack of growth may be false. MoCl3 leaves as fast as its vapour pressure in the model allows at 350 °C in r²SCAN+rVV10. That rate is an upper bound, and the pressure can be several powers of ten off, so any etching, onset or end of growth there is unsure. Near or below the simulated amounts of N*, DFT's layers rebuild the face or react, so their saturation is unsure, and a real face may go on reacting."}]}, {"quantity": "the width of the film's window of self-limited growth up to 400 °C, in K (25 for each temperature in it)", "methods_and_checks": ["Our own mean-field simulations of thermal ALD on one face of the film, every 25 °C from 50 to 650 °C, with rate constants from plane-wave DFT: rev-vdW-DF2's structures and vibrations, and each functional's single points. Doses are 10 Pa of the precursor for 2 s and 100 Pa of each co-reactant for 10 s. optB88-vdW is close kin to rev-vdW-DF2, and RPBE has no dispersion, which can give a molecule a false barrier to landing. The model has only the film's own surface and buries free carbon only where a quantity says so, so it can miss the decomposition that ends a real window. It assumes that by-products never return, so that an uphill cycle can run, that a dose of Si or B limits itself, and that just one layer of a compound film can react in a cycle, and mixes freely. It also assumes that H and a co-reactant's own species don't crowd the precursor's, though in DFT's layers they do. Many windows rest on that, so a note gives rev-vdW-DF2's value with shared crowding where it differs. Each cycle has its own list of steps, whose choice can change a carbon-bearing precursor's growth hundreds of times, and decide whether there is any. A full layer can jam, since a step's products need their whole size in it, which can give a false lack of growth. Growth can be very sensitive to those sizes: making one residue 7% smaller cut one cycle's a hundredfold, and giving fragments that differ only in H their own sizes, in place of one, moved some onsets by over 200 K, in several functionals alike. Growth counts as the film's where it's near its composition, the precursor doesn't go on depositing with its residues, and no one foreign solid stays favoured, with over one atom a nm² of its foreign elements on the face, through all the doses (in unlimited growth, the precursor's) of the last cycle, or of most of the last ones where they swing. One usually is after some dose, so a real film may be impure. Growth doesn't count as self-limited where a longer dose of the precursor, or of a co-reactant with Al or Zn, was found to raise the deposit steeply, to several layers. All four functionals put every checked deposition from a halide, a carbonyl or RuO4 too far uphill, by about half of its enthalpy's mean size, so a lack of growth, or etching, may be false even where they agree. This model missed our pass mark against published processes (70% of each outcome right, and temperatures within 50 K, better than guessing their median and 75% in order). So did an earlier version, whose cases guided its changes. It ran at its own doses, on flat faces, and is fitted to no case, but wasn't built blind to any. Growth counted, self-limited or not, at any temperature that the paper tried, unless one foreign solid stayed favoured. The figures are rev-vdW-DF2's. Its new cases are too few for a pass. Of 6 processes that grew the metal, it grew it in 3, but all of those are just old cases with one more dose. In 6 that grew an oxide or a nitride, it grew no metal, but nothing else either. For 7 precursors, its temperatures of decomposition were a mean 219 K from the published ones (42% of the absolute temperature; +162 K with its sign), or 120 K (23%; +40 K) if their carbon can become graphite, against 85 K for guessing their median. Many of the published ones are only upper bounds, and one is disputed. On the old cases, which are no test of the changes, it grew the metal in 19 of the 24 that did (RPBE in 4, and rev-vdW-DF2 in 2 if every adsorbate crowds every other), and wrongly in 3 of the 11 that didn't. It was off by 78 K (16%; +58 K) in 18 lowest reported temperatures of growth, against 47 K for guessing, and by 267 K (50%; +255 K) in 8 of decomposition, or 126 K (24%; +37 K) with graphite, against 86 K. Temperatures outside 50 to 650 °C count as those ends, and without graphite 9 of the 15 precursors didn't decompose below 650 °C. Most of the processes that grew the metal burn the ligands of Ru, Rh or Ir, and none confirms the model's growth from a chloride, or of a silicide or an aluminide. The model also missed our pass mark on published processes for Co, Cu, Ni, Pt, W and four nitrides, with no silicide or aluminide among them. They were listed beforehand, but the model was then changed after runs on closely related cycles, and a few weren't calculated. In rev-vdW-DF2 it grew the metal in 13 of 15 that did (7 if every adsorbate crowds every other, and 4 in RPBE), though two of those were only a Cu precursor's own decomposition. The count stayed at 13 until more of nitrogen's steps were added, which made it 14, but that came after these results had been seen, so the gain is no test. It grew the metal in just 2 of 12 more that had been set aside as poorer tests. It grew a conducting nitride in 2 of 10 that did, and only from 450 °C. Of 28 that gave an oxide, another nitride or nothing, it wrongly grew the conductor in 11 (4 with that crowding), and nothing in 14. With O₂ or O₃ as the only co-reactant, all 12 processes of Co, Cu, Ni and W really gave oxides, but it gave the metal in 7. It was off by a mean 122 K (23% of the absolute temperature; +89 K with its sign) in 11 lowest reported temperatures of growth, most of all on the nitrides, against 79 K for guessing their median. In 11 temperatures of decomposition, many only bounds and none on Cu or Ni, it was off by 264 K (51%; +264 K), or 135 K (26%; +84 K) with graphite, against 66 K. Those figures count as 650 °C the 2 that didn't grow below that, and the 7 that didn't decompose (1 with graphite)."], "members": [{"member": "Mo(110)", "note": "Up to 400 °C the film is etched as MoCl3 in only some functionals (375 to 400 °C in RPBE), so that may be their error. At 375 °C that gas's vapour pressure is about 1e-4 Pa in rev-vdW-DF2, 1e-5 Pa in r²SCAN+rVV10, 1e-5 Pa in optB88-vdW and 1e8 Pa in RPBE. Near or below the simulated amounts of NH* and N*, DFT's layers rebuild the face or react, so their saturation is unsure, and a real face may go on reacting.", "rev-vdW-DF2": 0.0, "r²SCAN+rVV10": 0.0, "optB88-vdW": 0.0, "RPBE": 0.0}, {"member": "Mo(111)", "note": "With shared crowding, 100 K. At 350 °C rev-vdW-DF2 favours solid MoCl2 after MoCl4, by 0.15 eV an atom; and MoN after N2H4, by 0.20 eV an atom. The model keeps such atoms on top, for another dose to remove, so a real film may be less pure, or that solid. Up to 400 °C the film is etched as MoCl3 in only some functionals (375 to 400 °C in RPBE), so that may be their error. At 375 °C that gas's vapour pressure is about 1e-4 Pa in rev-vdW-DF2, 1e-5 Pa in r²SCAN+rVV10, 1e-5 Pa in optB88-vdW and 1e8 Pa in RPBE. Near or below the simulated amounts of N*, DFT's layers rebuild the face or react, so their saturation is unsure, and a real face may go on reacting.", "rev-vdW-DF2": 125.0, "r²SCAN+rVV10": 75.0, "optB88-vdW": 75.0, "RPBE": 150.0}, {"member": "Mo(321)", "note": "In the model all sites are alike, and each fragment and top has the best place that was found, so on this face every site can act as the step's edge, and the terraces have no paths of their own. Up to 400 °C the film is etched as MoCl3 in only some functionals (325 to 400 °C in RPBE), so that may be their error. At 325 °C that gas's vapour pressure is about 1e-6 Pa in rev-vdW-DF2, 1e-6 Pa in r²SCAN+rVV10, 1e-7 Pa in optB88-vdW and 1e7 Pa in RPBE. Near or below the simulated amounts of N*, DFT's layers rebuild the face or react, so their saturation is unsure, and a real face may go on reacting.", "rev-vdW-DF2": 0.0, "r²SCAN+rVV10": 0.0, "optB88-vdW": 0.0, "RPBE": 0.0}, {"member": "β-Mo₂N(001)", "note": "On a nitride the model has only some of the states through which a real cycle may run, and the metal has to lose its halogens and organic ligands before it joins the film. That can decide the outcome, so a lack of growth may be false. MoCl3 leaves as fast as its vapour pressure in the model allows at 350 °C in r²SCAN+rVV10. That rate is an upper bound, and the pressure can be several powers of ten off, so any etching, onset or end of growth there is unsure. Near or below the simulated amounts of N*, DFT's layers rebuild the face or react, so their saturation is unsure, and a real face may go on reacting.", "rev-vdW-DF2": 0.0, "r²SCAN+rVV10": 0.0, "optB88-vdW": 0.0, "RPBE": 0.0}], "agreement": {"margin": 25.0, "all methods but RPBE": {"on_each_member's_sign": {"agree": 1, "disagree": 0, "too_close_to_tell": 3}, "on_each_pair's_order": {"agree": 3, "disagree": 0, "too_close_to_tell": 3}}, "all methods": {"on_each_member's_sign": {"agree": 1, "disagree": 0, "too_close_to_tell": 3}, "on_each_pair's_order": {"agree": 3, "disagree": 0, "too_close_to_tell": 3}}, "r²SCAN+rVV10 against rev-vdW-DF2": {"on_each_member's_sign": {"agree": 1, "disagree": 0, "too_close_to_tell": 3}, "on_each_pair's_order": {"agree": 3, "disagree": 0, "too_close_to_tell": 3}, "mean_difference": -12.5, "mean_absolute_difference_as_percent_of_the_mean_size": 40.0, "mean_absolute_difference_in_changes_between_members_as_percent_of_their_mean_size": 40.0}, "optB88-vdW against rev-vdW-DF2": {"on_each_member's_sign": {"agree": 1, "disagree": 0, "too_close_to_tell": 3}, "on_each_pair's_order": {"agree": 3, "disagree": 0, "too_close_to_tell": 3}, "mean_difference": -12.5, "mean_absolute_difference_as_percent_of_the_mean_size": 40.0, "mean_absolute_difference_in_changes_between_members_as_percent_of_their_mean_size": 40.0}, "RPBE against rev-vdW-DF2": {"on_each_member's_sign": {"agree": 1, "disagree": 0, "too_close_to_tell": 3}, "on_each_pair's_order": {"agree": 3, "disagree": 0, "too_close_to_tell": 3}, "mean_difference": 6.25, "mean_absolute_difference_as_percent_of_the_mean_size": 20.0, "mean_absolute_difference_in_changes_between_members_as_percent_of_their_mean_size": 20.0}}}]}